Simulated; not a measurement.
{"formula": "Bi3AlTe6", "space_group": "Cmc2_1", "property": "band gap", "method": {"name": "HSE06, without phonons or spin–orbit coupling, but for the values that name the coupling", "program": "dft", "known_error": "In our tests on 56 compounds of Tl, Pb or Bi, HSE06 without spin–orbit coupling missed the measured gap by 0.5 eV on average, and was usually too wide."}, "notes": ["HSE06's band edges were sought on its k-mesh, at points where the ground state's bands lie at or near their edges, and where its own levels pointed to a narrower gap. So a place that symmetry doesn't fix is usually taken from those bands, and is only rough.", "The change that spin–orbit coupling makes to the gap is from HSE06 made self-consistent with it.", "The gap with the coupling is the one to compare with measurement.", "In our tests on 16 gaps under 4 eV, HSE06 with the coupling was 0.2 eV narrower than measured on average, and it can be 1 eV narrower in an ionic crystal.", "Coordinates of k are in the reciprocal axes of the conventional cell.", "The remaining notes are on the crystal's structure and ground state.", "The ground state's band edges weren't searched for again with spin–orbit coupling, so its gap with that may be too wide. The ground state's two gaps alone don't show whether spin–orbit coupling has inverted the bands."], "caution": "Some of these results are doubtful; see the notes after them.", "values": {"band_gap_eV": 0.79, "gap_type": "indirect", "valence_top_at": "zone-boundary point k = (0, 1, 0)", "conduction_bottom_at": "near k = (0, 0, 0.43)", "least_direct_gap_eV": 0.97, "least_direct_gap_at": "zone-boundary point k = (0, 1, 0)", "band_gap_with_spin_orbit_eV": 0.38, "least_direct_gap_with_spin_orbit_eV": 0.55}, "structure": {"cell": {"a": 12.323, "b": 15.291, "c": 7.271}, "sites": [["Bi", "4a", 0, 0.088, 0], ["Bi", "8b", 0.1811, 0.3942, 0.1248], ["Al", "4a", 0, 0.3026, 0.674], ["Te", "4a", 0, 0.2766, 0.3225], ["Te", "4a", 0, 0.4574, 0.8322], ["Te", "8b", 0.1676, 0.0386, 0.3112], ["Te", "8b", 0.1655, 0.2299, 0.8469]], "relaxed_in": "r²SCAN+rVV10", "starting_structure": "a guess, made by putting other elements into a known structure and scaling its cell"}, "ground_state": {"method": "r²SCAN+rVV10", "program": "dft", "energy_above_hull_meV_per_atom": 106, "band_gap_eV": 0.6, "band_gap_with_spin_orbit_eV": 0.29, "magnetic_order": "none"}, "notes_on_the_results": {"notes": ["In so narrow a gap the coupling may have inverted the bands, which this calculation doesn't check.", "The remaining notes are on the crystal's structure and ground state.", "The crystal's relaxation moved far from the starting structure."]}, "run_times": {"this_property": ["HSE06 single point with band energies, 2 runs (20 atoms): 59 s (16 k-points, bands at 5 k-points) and 72 s (3×3×3 k-mesh, bands at 10 k-points) on 32 vCPUs (AMD EPYC).", "HSE06 single point with band energies (20 atoms, 8 k-points, bands at 7 k-points): 88 s on 16 vCPUs (AMD EPYC).", "HSE06+SOC single point with band energies, 2 runs (20 atoms, 3×3×3 k-mesh): 8.7 min (bands at 2 k-points) and 11 min (bands at 5 k-points) on 32 vCPUs (AMD EPYC).", "Together these used 12 vCPU-hours."]}}